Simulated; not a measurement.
{"formula": "La3Si2O8F", "space_group": "C2/c", "property": "Bader charges", "method": {"name": "r²SCAN, with Bader's analysis of the density", "program": "our DFT code", "known_error": "In our tests on over 100 crystals, our DFT code's and VASP's mean charges of an element differed by 0.01 e in the median, and by about 0.3 e at most, in perchlorates, where our DFT code's match a calculation with all the electrons."}, "notes": ["A Bader charge is not an oxidation state: in a salt it's usually smaller, and in an alloy it also counts how the atoms share the space.", "Our own script averages the atoms' charges, and gives any maximum of the density on a bond between two like atoms of a non-metal or metalloid to those atoms.", "The remaining notes are on the crystal's structure and ground state.", "The gap in r²SCAN is typically 20 to 30% too narrow, by our tests."], "values": {"mean_charges_e": {"La": 2.27, "Si": 3.3, "O": -1.57, "F": -0.83}, "mean_basin_volumes_Å3": {"La": 18.3, "Si": 2.7, "O": 14.9, "F": 17.9}}, "structure": {"cell": {"a": 13.659, "b": 6.514, "c": 8.976, "beta": 96.99}, "sites": [["La", "4e", 0, 0.1039, 0.25], ["La", "8f", 0.1722, 0.4005, 0.6785], ["Si", "8f", 0.1595, 0.046, 0.0237], ["O", "8f", 0.0763, 0.1318, 0.5392], ["O", "8f", 0.1422, 0.2355, 0.1349], ["O", "8f", 0.1526, 0.1022, 0.8469], ["O", "8f", 0.2328, 0.443, 0.4223], ["F", "4e", 0, 0.4911, 0.25]], "relaxed_in": "r²SCAN", "starting_structure": "a guess, made by putting other elements into another crystal's structure, and relaxing or resizing it with learned potentials"}, "ground_state": {"method": "r²SCAN", "program": "our DFT code", "energy_above_hull_meV_per_atom": 0, "magnetic_order": "none"}, "run_times": {"this_property": ["Our DFT code, r²SCAN single point with Bader charges (28 atoms, 120 k-points): 24 s on 16 vCPUs (AMD EPYC)."]}}